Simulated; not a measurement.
{"material": "Immm V₃B₄(001) on R-3 CaPdF₆(01-12)", "family": "metals on semiconductors and insulators", "design": {"substrate": "CaPdF6", "film": "V3B4", "fit": 1}, "method": "One abrupt interface between two stoichiometric slabs in vacuum, at 0 K, with the film strained to the substrate. Indices are on the axes of each space group's standard setting. Each crystal was relaxed beforehand in r²SCAN+rVV10 in VASP. The learned potential PET-MAD ranked its faces and endings, and with D3 chose the arrangement, and but for magnetic metals and some other magnets set the film's thinning and inner displacements and each slab's far face, which DFT holds as they are. r²SCAN+rVV10 in our DFT code (PAW, 480 eV, dipole correction) relaxed up to 6 Å on each side of the interface, and the same atoms of each slab alone, for up to three pairs of endings. The values are those of the pair with the highest work of separation less the cost of its two cuts, which is the potential's less what the bare slabs gain in DFT. Band edges are those of the unstrained bulk crystals in HSE06, plus any spin–orbit shift from r²SCAN in VASP, lined up by the atoms' potentials in each slab's middle, and followed to the interface along any field there.", "check_against_measurements": {"summary": "The barriers were compared with published measurements on 249 pairs, whatever face was measured and with a pair's two barriers related by its measured gap, and were 0.45 eV off for electrons and 0.53 for holes (root mean square), with the largest misses on wide gaps. Their differences between two substrates under one metal beat predicting none, though for electrons only narrowly without the gaps of over 5 eV, but those between two metals on one substrate didn't: they were 0.44 eV off against 0.38, though 70% of those measured at 0.2 eV or more had the right sign. The works were compared with those of 62 pairs, mostly from liquid drops on ceramics or glass and then raised by 28% (the median by which the solid metals' calculated surface energies exceed their liquids' measured surface tensions), and were 0.76 J/m² too high on average, most of all on nitrides, SiC and diamond, and their differences were worse than predicting none (1.04 against 0.54 J/m²). The dipole is unchecked. Where two metals' barriers were calculated to differ by 0.65 eV or more, the measured difference was typically a third of that, so a ranking of metals is the calculation's, and may not hold in real contacts. The 25 electron barriers that were calculated at 0.6 eV or less, with 1.5 eV or more for holes, were 0.5 eV too low on average. About a fifth of the library was added after this comparison: most of its magnets, ordered alloys and semimetals, every crystal of over 24 atoms, and those with Pr, Nd or a noble gas. Eleven electron barriers with those metals, seven of them Cr's, were then 0.77 eV off, or 0.43 without Cr on BN, which was 2.2 eV too low. Three more were stopped unfinished.", "properties": {"electron barrier": {"bar": "missed, with an error in a change of substrate of 0.63 eV, against a bar of 0.40 and 1.31 for predicting no change", "least_change_taken_as_resolved": "0.65 eV"}, "hole barrier": {"bar": "missed, with an error in a change of substrate of 0.80 eV, against a bar of 0.40 and 1.71 for predicting no change", "least_change_taken_as_resolved": "0.8 eV"}}, "failed": {"a barrier's change between two metals on one substrate": "an error of 0.44 eV, against a bar of 0.40 and 0.38 for predicting no change", "work of separation": "an error in a change of 1.04 J/m², against a bar of 0.45 and 0.54 for predicting no change"}}, "known_limit": "Against measurements of liquid metals on crystals with a gap, this method's works of separation did worse than predicting no change. They are those of ideal, clean faces, and can be many times the measured ones, above all on diamond, SiC and nitrides. Our DFT code often warns that a k-mesh, which is shifted off Γ, lacks the crystal's symmetry. For 107 bulk crystals with that warning, the HSE06 gaps were within 0.1 eV of VASP's. Its effect on the slabs is untested.", "warnings": ["Nothing tests how far the two crystals would react in time, or whether this interface could be grown. Other faces, endings or oxygen contents can give very different values."], "caution": "Some of these results are doubtful; see the notes after them.", "substrate": {"formula": "CaPdF6", "space_group": "R-3", "lattice_lengths_A": [5.058, 5.058, 14.7], "face": "(01-12)", "cells_in_the_ending": 1, "outer_planes_before_relaxing": "F, F₂ at 1.0 Å, CaPd at 1.7 Å, F₂ at 2.3 Å", "on_the_relaxed_bare_face": "each element's outermost atom lies at a depth of 0.0 Å for F, 1.6 Å for Pd and 1.7 Å for Ca", "hse06_gap_eV": 4.43, "r2scan_rvv10_gap_without_spin_orbit_coupling_eV": 2.65, "spin_orbit_coupling_included": true, "bare_ionisation_energy_eV": 10.2, "bare_electron_affinity_eV": 5.76}, "film": {"formula": "V3B4", "space_group": "Immm", "lattice_lengths_A": [2.967, 3.022, 13.148], "face": "(001)", "cells_in_the_ending": 1, "outer_planes_before_relaxing": "V, B at 0.7 Å, B at 1.6 Å, V at 2.5 Å", "on_the_relaxed_bare_face": "each element's outermost atom lies at a depth of 0.0 Å for V and 0.6 Å for B", "note": "The lattice lengths are the unstrained crystal's, and the bare levels the strained film's.", "bare_work_function_eV": 4.17}, "fit": "10 cells of V₃B₄(001) on 3 of CaPdF₆(01-12), with [100] along [01-1-1], in 86.6 Å² and 260 atoms; the film is strained by +0.4% and −3.9% in the plane and +0.6% along its normal", "values": {"electron_barrier_eV": 0.87, "hole_barrier_eV": 3.56, "work_of_separation_J_per_m2": 4.88, "shortest_distance_across_A": 1.84, "interface_dipole_eV": -2.46}, "standard_errors": {}, "definitions": {"electron_barrier_eV": "The substrate's conduction edge less the Fermi level.", "hole_barrier_eV": "The Fermi level less the substrate's valence edge.", "work_of_separation_J_per_m2": "The energy to part the interface into two relaxed slabs, with the film still strained.", "shortest_distance_across_A": "The shortest distance between an atom of the substrate and one of the film.", "interface_dipole_eV": "How far joining raises the film's levels against the substrate's, from where a common vacuum level puts them."}, "search": ["the learned potential PET-MAD, with D3's dispersion, relaxed 32 placings, and has a work of separation of 5.44 J/m² for this one", "CaPdF₆ ends, before relaxing and in one cell of its face, in F, F₂ at 1.0 Å, CaPd at 1.7 Å, F₂ at 2.3 Å", "V₃B₄ ends, before relaxing and in one cell of its face, in V, B at 0.7 Å, B at 1.6 Å, V at 2.5 Å"], "other_endings": [], "bonding": "shortest distance across 1.84 Å (V–F, the film's atom first); contacts within 1.17 times their covalent radii and 0.7 Å of both atoms' shortest: V–F 25.4 per nm² at 1.84–2.31 Å, V–Pd 2.3 per nm² at 2.46–2.72 Å", "structure": {"cell_A": [[0.0, 5.704, 0.0], [-15.174, 0.0, 0.0], [0.0, 0.0, 44.8]], "symbols": "F F F Ca Pd F F F F F F Ca Pd F F F F F F Ca Pd F F F F F F Ca Pd F F F F F F Ca Pd F F F F F F Ca Pd F F F F F F Ca Pd F F F F F F Ca Pd F F F F F F Ca Pd F F F F F F Ca Pd F F F F F F Ca Pd F F F F F F Ca Pd F F F F F F Ca Pd F F F F F F Ca Pd F F F F F F Ca Pd F F F V B B V B B V V B B V B B V V B B V B B V V B B V B B V V B B V B B V V B B V B B V V B B V B B V V B B V B B V V B B V B B V V B B V B B V V B B V B B V V B B V B B V V B B V B B V V B B V B B V V B B V B B V V B B V B B V V B B V B B V V B B V B B V V B B V B B V V B B V B B V", "substrate_atoms": 120, "positions_from_the_learned_potential_A": [[-6.68, 5.68, 6.99], [-9.08, 0.58, 8.01], [-8.26, 3.66, 7.98], [-10.02, 2.44, 8.75], [-7.54, 5.33, 8.63], [-6.84, 1.29, 9.27], [-6.0, 4.36, 9.24], [-8.38, 4.96, 10.34], [-9.23, 2.14, 10.78], [-6.59, 2.76, 11.78], [-5.75, 0.16, 11.83], [-7.59, 4.68, 12.45], [-10.12, 1.83, 12.45], [-9.43, 3.51, 13.06], [-8.57, 0.91, 13.11], [-5.91, 1.52, 14.14], [-6.73, 4.38, 14.53], [-9.13, 4.99, 15.55], [-8.28, 2.39, 15.6], [-10.12, 1.22, 16.21], [-7.59, 4.07, 16.21], [-6.9, 0.04, 16.83], [-6.04, 3.15, 16.87], [-8.44, 3.76, 17.9], [-9.26, 0.92, 18.29], [-6.6, 1.53, 19.32], [-5.75, 4.64, 19.36], [-7.6, 3.49, 19.94], [-10.1, 0.64, 19.96], [-9.44, 2.33, 20.52], [-8.58, 5.43, 20.7], [-5.76, 0.03, 21.77], [-6.33, 2.84, 22.01], [-8.79, 3.55, 22.57], [-9.07, 4.81, 24.85], [-10.72, 4.47, 23.13], [-7.62, 2.21, 23.4], [-5.9, 3.77, 24.59], [-6.4, 0.87, 24.52], [-9.08, 1.94, 24.8], [-1.62, 5.68, 6.99], [-4.02, 0.58, 8.01], [-3.2, 3.66, 7.98], [-4.96, 2.44, 8.75], [-2.48, 5.33, 8.63], [-1.78, 1.29, 9.27], [-0.94, 4.36, 9.24], [-3.33, 4.96, 10.34], [-4.17, 2.14, 10.78], [-1.53, 2.76, 11.78], [-0.69, 0.16, 11.83], [-2.53, 4.68, 12.45], [-5.06, 1.83, 12.45], [-4.37, 3.51, 13.06], [-3.51, 0.91, 13.11], [-0.86, 1.52, 14.14], [-1.67, 4.38, 14.53], [-4.07, 4.99, 15.55], [-3.22, 2.39, 15.6], [-5.06, 1.22, 16.21], [-2.53, 4.07, 16.21], [-1.84, 0.04, 16.83], [-0.99, 3.15, 16.87], [-3.38, 3.76, 17.9], [-4.2, 0.92, 18.29], [-1.54, 1.53, 19.32], [-0.69, 4.64, 19.36], [-2.48, 3.43, 19.8], [-5.04, 0.57, 20.02], [-4.21, 2.22, 20.74], [-3.56, 5.21, 20.75], [-0.89, 0.23, 21.68], [-14.51, 1.95, 23.08], [-3.6, 2.33, 24.57], [-2.13, 3.41, 22.14], [-4.39, 3.85, 22.65], [-1.69, 1.17, 24.24], [-1.38, 3.43, 24.89], [-0.28, 5.43, 24.52], [-3.49, 4.95, 24.76], [-11.74, 5.68, 6.99], [-14.14, 0.58, 8.01], [-13.32, 3.66, 7.98], [-15.08, 2.44, 8.75], [-12.6, 5.33, 8.63], [-11.89, 1.29, 9.27], [-11.06, 4.36, 9.24], [-13.44, 4.96, 10.34], [-14.29, 2.14, 10.78], [-11.65, 2.76, 11.78], [-10.81, 0.16, 11.83], [-12.65, 4.68, 12.45], [0.0, 1.83, 12.45], [-14.49, 3.51, 13.06], [-13.63, 0.91, 13.11], [-10.97, 1.52, 14.14], [-11.79, 4.38, 14.53], [-14.19, 4.99, 15.55], [-13.33, 2.39, 15.6], [0.0, 1.22, 16.21], [-12.65, 4.07, 16.21], [-11.96, 0.04, 16.83], [-11.1, 3.15, 16.87], [-13.5, 3.76, 17.9], [-14.32, 0.92, 18.29], [-11.66, 1.53, 19.32], [-10.8, 4.64, 19.36], [-12.61, 3.44, 19.74], [-0.02, 0.61, 19.96], [-14.56, 2.42, 20.52], [-13.74, 5.21, 20.67], [-10.94, 0.55, 21.84], [-12.1, 3.1, 21.94], [-13.8, 3.47, 24.99], [-13.06, 5.15, 23.12], [-15.09, 4.05, 22.63], [-12.71, 1.3, 22.53], [-11.22, 3.3, 24.89], [-11.1, 0.47, 24.89], [-13.57, 0.89, 25.07], [-4.71, 4.88, 37.81], [-6.23, 0.6, 37.3], [-6.23, 4.88, 36.31], [-4.71, 0.6, 35.41], [-6.23, 4.87, 34.58], [-6.23, 0.6, 33.63], [-4.71, 2.02, 32.96], [-3.19, 0.6, 31.31], [-4.71, 2.02, 30.64], [-4.7, 0.6, 29.69], [-6.22, 4.88, 28.83], [-4.69, 0.61, 27.94], [-4.68, 2.03, 27.03], [-6.25, 0.63, 26.36], [-1.68, 4.88, 37.81], [-3.19, 0.6, 37.3], [-3.19, 4.88, 36.31], [-1.67, 0.6, 35.41], [-3.19, 4.87, 34.58], [-3.19, 0.6, 33.63], [-1.67, 2.02, 32.96], [-0.16, 0.6, 31.31], [-1.68, 2.03, 30.65], [-1.68, 0.6, 29.7], [-3.18, 4.88, 28.82], [-1.67, 0.6, 27.94], [-1.63, 2.01, 27.04], [-3.15, 0.57, 26.25], [-13.82, 4.88, 37.81], [-0.16, 0.6, 37.3], [-0.16, 4.88, 36.31], [-13.81, 0.6, 35.41], [-0.16, 4.87, 34.58], [-0.16, 0.6, 33.63], [-13.81, 2.02, 32.96], [-12.29, 0.6, 31.31], [-13.82, 2.02, 30.68], [-13.82, 0.6, 29.74], [-0.16, 4.88, 28.84], [-13.82, 0.59, 28.04], [-13.81, 2.03, 27.21], [-0.03, 0.6, 26.28], [-10.78, 4.88, 37.81], [-12.3, 0.6, 37.3], [-12.3, 4.88, 36.31], [-10.78, 0.6, 35.41], [-12.3, 4.87, 34.58], [-12.3, 0.6, 33.63], [-10.78, 2.02, 32.96], [-9.26, 0.6, 31.31], [-10.77, 2.02, 30.67], [-10.77, 0.59, 29.73], [-12.29, 4.87, 28.88], [-10.76, 0.58, 28.02], [-10.8, 2.01, 27.15], [-12.3, 0.59, 26.42], [-7.75, 4.88, 37.81], [-9.26, 0.6, 37.3], [-9.26, 4.88, 36.31], [-7.74, 0.6, 35.41], [-9.26, 4.87, 34.58], [-9.26, 0.6, 33.63], [-7.74, 2.02, 32.96], [-6.22, 0.6, 31.31], [-7.74, 2.02, 30.65], [-7.74, 0.6, 29.7], [-9.26, 4.87, 28.85], [-7.76, 0.6, 27.96], [-7.75, 2.03, 27.05], [-9.37, 0.56, 26.29], [-4.71, 2.02, 37.81], [-6.23, 3.45, 37.3], [-6.23, 2.02, 36.31], [-4.71, 3.45, 35.41], [-6.23, 2.02, 34.58], [-6.23, 3.45, 33.63], [-4.71, 4.88, 32.96], [-3.19, 3.45, 31.31], [-4.71, 4.88, 30.64], [-4.7, 3.45, 29.69], [-6.22, 2.03, 28.82], [-4.68, 3.45, 27.95], [-4.71, 4.88, 27.07], [-6.2, 3.48, 26.36], [-1.68, 2.02, 37.81], [-3.19, 3.45, 37.3], [-3.19, 2.02, 36.31], [-1.67, 3.45, 35.41], [-3.19, 2.02, 34.58], [-3.19, 3.45, 33.63], [-1.67, 4.88, 32.96], [-0.16, 3.45, 31.31], [-1.68, 4.88, 30.65], [-1.68, 3.45, 29.7], [-3.18, 2.03, 28.81], [-1.68, 3.45, 27.93], [-1.63, 4.89, 27.07], [-3.14, 3.48, 26.21], [-13.82, 2.02, 37.81], [-0.16, 3.45, 37.3], [-0.16, 2.02, 36.31], [-13.81, 3.45, 35.41], [-0.16, 2.02, 34.58], [-0.16, 3.45, 33.63], [-13.81, 4.88, 32.96], [-12.29, 3.45, 31.31], [-13.82, 4.88, 30.68], [-13.82, 3.45, 29.75], [-0.17, 2.03, 28.85], [-13.82, 3.46, 28.06], [-13.79, 4.87, 27.17], [-0.06, 3.44, 26.35], [-10.78, 2.02, 37.81], [-12.3, 3.45, 37.3], [-12.3, 2.02, 36.31], [-10.78, 3.45, 35.41], [-12.3, 2.02, 34.58], [-12.3, 3.45, 33.63], [-10.78, 4.88, 32.96], [-9.26, 3.45, 31.31], [-10.77, 4.87, 30.67], [-10.77, 3.44, 29.73], [-12.29, 2.02, 28.88], [-10.77, 3.43, 28.01], [-10.82, 4.85, 27.15], [-12.37, 3.44, 26.41], [-7.75, 2.02, 37.81], [-9.26, 3.45, 37.3], [-9.26, 2.02, 36.31], [-7.74, 3.45, 35.41], [-9.26, 2.02, 34.58], [-9.26, 3.45, 33.63], [-7.74, 4.88, 32.96], [-6.22, 3.45, 31.31], [-7.74, 4.87, 30.65], [-7.74, 3.45, 29.7], [-9.26, 2.02, 28.85], [-7.76, 3.45, 27.96], [-7.75, 4.87, 27.06], [-9.32, 3.43, 26.31]], "relaxed_positions_A": [[-6.68, 5.68, 6.99], [-9.08, 0.58, 8.01], [-8.26, 3.66, 7.98], [-10.02, 2.44, 8.75], [-7.54, 5.33, 8.63], [-6.84, 1.29, 9.27], [-6.0, 4.36, 9.24], [-8.38, 4.96, 10.34], [-9.23, 2.14, 10.78], [-6.59, 2.76, 11.78], [-5.75, 0.16, 11.83], [-7.59, 4.68, 12.45], [-10.12, 1.83, 12.45], [-9.43, 3.51, 13.06], [-8.57, 0.91, 13.11], [-5.91, 1.52, 14.14], [-6.73, 4.38, 14.53], [-9.13, 4.99, 15.55], [-8.28, 2.39, 15.6], [-10.12, 1.22, 16.21], [-7.59, 4.07, 16.21], [-6.9, 0.04, 16.83], [-6.04, 3.15, 16.87], [-8.44, 3.76, 17.9], [-9.26, 0.92, 18.29], [-6.6, 1.53, 19.32], [-5.75, 4.64, 19.36], [-7.57, 3.45, 20.01], [-10.11, 0.63, 20.01], [-9.45, 2.35, 20.56], [-8.6, 5.39, 20.77], [-5.7, 0.04, 21.79], [-6.28, 2.8, 22.04], [-8.72, 3.52, 22.59], [-9.03, 4.84, 24.84], [-10.64, 4.46, 23.09], [-7.57, 2.19, 23.43], [-5.84, 3.75, 24.61], [-6.36, 0.87, 24.54], [-9.05, 1.95, 24.81], [-1.62, 5.68, 6.99], [-4.02, 0.58, 8.01], [-3.2, 3.66, 7.98], [-4.96, 2.44, 8.75], [-2.48, 5.33, 8.63], [-1.78, 1.29, 9.27], [-0.94, 4.36, 9.24], [-3.33, 4.96, 10.34], [-4.17, 2.14, 10.78], [-1.53, 2.76, 11.78], [-0.69, 0.16, 11.83], [-2.53, 4.68, 12.45], [-5.06, 1.83, 12.45], [-4.37, 3.51, 13.06], [-3.51, 0.91, 13.11], [-0.86, 1.52, 14.14], [-1.67, 4.38, 14.53], [-4.07, 4.99, 15.55], [-3.22, 2.39, 15.6], [-5.06, 1.22, 16.21], [-2.53, 4.07, 16.21], [-1.84, 0.04, 16.83], [-0.99, 3.15, 16.87], [-3.38, 3.76, 17.9], [-4.2, 0.92, 18.29], [-1.54, 1.53, 19.32], [-0.69, 4.64, 19.36], [-2.41, 3.43, 19.85], [-5.0, 0.57, 20.04], [-4.15, 2.24, 20.77], [-3.48, 5.15, 20.83], [-0.83, 0.31, 21.77], [-14.51, 1.99, 23.1], [-3.62, 2.05, 24.76], [-2.05, 3.42, 22.18], [-4.33, 3.9, 22.62], [-1.3, 1.16, 24.29], [-1.5, 3.23, 24.87], [-0.21, 5.1, 24.73], [-3.4, 4.92, 24.74], [-11.74, 5.68, 6.99], [-14.14, 0.58, 8.01], [-13.32, 3.66, 7.98], [-15.08, 2.44, 8.75], [-12.6, 5.33, 8.63], [-11.89, 1.29, 9.27], [-11.06, 4.36, 9.24], [-13.44, 4.96, 10.34], [-14.29, 2.14, 10.78], [-11.65, 2.76, 11.78], [-10.81, 0.16, 11.83], [-12.65, 4.68, 12.45], [0.0, 1.83, 12.45], [-14.49, 3.51, 13.06], [-13.63, 0.91, 13.11], [-10.97, 1.52, 14.14], [-11.79, 4.38, 14.53], [-14.19, 4.99, 15.55], [-13.33, 2.39, 15.6], [0.0, 1.22, 16.21], [-12.65, 4.07, 16.21], [-11.96, 0.04, 16.83], [-11.1, 3.15, 16.87], [-13.5, 3.76, 17.9], [-14.32, 0.92, 18.29], [-11.66, 1.53, 19.32], [-10.8, 4.64, 19.36], [-12.59, 3.44, 19.78], [0.02, 0.68, 20.02], [-14.53, 2.65, 20.63], [-13.64, 5.29, 20.68], [-10.93, 0.63, 21.98], [-12.07, 3.12, 21.97], [-13.69, 3.39, 24.99], [-13.03, 5.14, 23.14], [-15.0, 4.06, 22.43], [-12.71, 1.32, 22.58], [-11.14, 3.35, 24.92], [-11.08, 0.49, 24.89], [-13.58, 0.84, 25.08], [-4.7, 4.88, 37.87], [-6.22, 0.6, 37.36], [-6.22, 4.88, 36.37], [-4.7, 0.61, 35.46], [-6.22, 4.88, 34.64], [-6.22, 0.61, 33.69], [-4.7, 2.03, 33.02], [-3.18, 0.61, 31.37], [-4.69, 2.03, 30.7], [-4.68, 0.61, 29.75], [-6.21, 4.89, 28.9], [-4.69, 0.62, 27.99], [-4.69, 2.04, 27.11], [-6.23, 0.63, 26.4], [-1.67, 4.88, 37.87], [-3.18, 0.6, 37.36], [-3.18, 4.88, 36.37], [-1.66, 0.61, 35.46], [-3.18, 4.88, 34.64], [-3.18, 0.61, 33.69], [-1.66, 2.03, 33.02], [-0.15, 0.61, 31.37], [-1.67, 2.03, 30.7], [-1.67, 0.61, 29.74], [-3.18, 4.89, 28.86], [-1.66, 0.61, 27.98], [-1.61, 2.02, 27.09], [-3.15, 0.65, 26.22], [-13.81, 4.88, 37.87], [-0.15, 0.6, 37.36], [-0.15, 4.88, 36.37], [-13.8, 0.61, 35.46], [-0.15, 4.88, 34.64], [-0.15, 0.61, 33.69], [-13.8, 2.03, 33.02], [-12.28, 0.61, 31.37], [-13.81, 2.03, 30.73], [-13.81, 0.61, 29.79], [-0.15, 4.88, 28.89], [-13.81, 0.61, 28.08], [-13.82, 2.04, 27.24], [-0.04, 0.61, 26.33], [-10.77, 4.88, 37.87], [-12.29, 0.6, 37.36], [-12.29, 4.88, 36.37], [-10.77, 0.61, 35.46], [-12.29, 4.88, 34.64], [-12.29, 0.61, 33.69], [-10.77, 2.03, 33.02], [-9.25, 0.61, 31.37], [-10.76, 2.03, 30.72], [-10.76, 0.6, 29.78], [-12.28, 4.88, 28.92], [-10.75, 0.59, 28.05], [-10.8, 2.02, 27.18], [-12.28, 0.61, 26.42], [-7.74, 4.88, 37.87], [-9.25, 0.6, 37.36], [-9.25, 4.88, 36.37], [-7.73, 0.61, 35.46], [-9.25, 4.88, 34.64], [-9.25, 0.61, 33.69], [-7.73, 2.03, 33.02], [-6.22, 0.61, 31.37], [-7.73, 2.03, 30.71], [-7.74, 0.61, 29.75], [-9.24, 4.88, 28.89], [-7.73, 0.61, 27.99], [-7.74, 2.04, 27.1], [-9.36, 0.55, 26.29], [-4.7, 2.03, 37.87], [-6.22, 3.46, 37.36], [-6.22, 2.03, 36.37], [-4.7, 3.46, 35.46], [-6.22, 2.03, 34.64], [-6.22, 3.46, 33.69], [-4.7, 4.88, 33.02], [-3.18, 3.46, 31.37], [-4.69, 4.89, 30.7], [-4.69, 3.46, 29.74], [-6.21, 2.04, 28.89], [-4.69, 3.47, 27.99], [-4.69, 4.9, 27.1], [-6.18, 3.49, 26.4], [-1.67, 2.03, 37.87], [-3.18, 3.46, 37.36], [-3.18, 2.03, 36.37], [-1.66, 3.46, 35.46], [-3.18, 2.03, 34.64], [-3.18, 3.46, 33.69], [-1.66, 4.88, 33.02], [-0.15, 3.46, 31.37], [-1.67, 4.89, 30.7], [-1.67, 3.46, 29.74], [-3.17, 2.04, 28.87], [-1.67, 3.46, 27.97], [-1.64, 4.9, 27.11], [-3.13, 3.44, 26.23], [-13.81, 2.03, 37.87], [-0.15, 3.46, 37.36], [-0.15, 2.03, 36.37], [-13.8, 3.46, 35.46], [-0.15, 2.03, 34.64], [-0.15, 3.46, 33.69], [-13.8, 4.88, 33.02], [-12.28, 3.46, 31.37], [-13.81, 4.89, 30.73], [-13.81, 3.46, 29.79], [-0.16, 2.04, 28.91], [-13.82, 3.46, 28.09], [-13.77, 4.89, 27.21], [-0.06, 3.47, 26.31], [-10.77, 2.03, 37.87], [-12.29, 3.46, 37.36], [-12.29, 2.03, 36.37], [-10.77, 3.46, 35.46], [-12.29, 2.03, 34.64], [-12.29, 3.46, 33.69], [-10.77, 4.88, 33.02], [-9.25, 3.46, 31.37], [-10.76, 4.88, 30.72], [-10.76, 3.46, 29.77], [-12.29, 2.03, 28.93], [-10.76, 3.44, 28.04], [-10.8, 4.86, 27.19], [-12.36, 3.44, 26.41], [-7.74, 2.03, 37.87], [-9.25, 3.46, 37.36], [-9.25, 2.03, 36.37], [-7.73, 3.46, 35.46], [-9.25, 2.03, 34.64], [-9.25, 3.46, 33.69], [-7.73, 4.88, 33.02], [-6.22, 3.46, 31.37], [-7.73, 4.89, 30.71], [-7.74, 3.46, 29.75], [-9.25, 2.03, 28.9], [-7.74, 3.46, 28.01], [-7.73, 4.88, 27.11], [-9.3, 3.46, 26.31]], "largest_force_eV_per_A": 0.068}, "notes_on_the_results": {"warnings": ["The joined cell has rearranged, moving an atom of F in CaPdF₆ by 3.8 Å, and another search could end elsewhere.", "The crystals have begun to react or mix, and the values include that. These atoms have lost at least half of their shortest bonds to their own crystal, and are bonded to the other: 8 F of CaPdF₆ (from Pd to V) and 1 Pd of CaPdF₆ (from F to V).", "Alone, the slab of CaPdF₆ has rearranged, moving an atom of F by 1.3 Å. Its bare levels are that slab's, and the work is measured against it."]}, "run_times": ["structure search with the learned potential PET-MAD and D3 (260 atoms): 1,168 s on 16 vCPUs (AMD EPYC).", "r²SCAN+rVV10 potentials and edges of a bulk crystal in our DFT code (8 atoms): 11 s on 16 vCPUs (Intel Xeon).", "HSE06 band edges of a bulk crystal in our DFT code (8 atoms): 24 s on 16 vCPUs (AMD EPYC).", "r²SCAN+rVV10 relaxation of a slab in our DFT code, 3 runs (120 to 260 atoms): 71 to 3,308 s each on 16 vCPUs (AMD EPYC).", "r²SCAN+rVV10 single point of a slab in our DFT code (260 atoms): 279 s on 60 vCPUs (AMD EPYC).", "r²SCAN+rVV10 single point of a slab in our DFT code, 2 runs (120 to 140 atoms): 56 to 122 s each on 16 vCPUs (AMD EPYC, Intel Xeon)."]}